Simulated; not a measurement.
{"property": "ideal shear strength", "host": "NbSi2", "host_structure": "C40", "load": "shear on (0 0 0 1) along [-1 2 -1 0]", "series": ["Ideal strengths of C40 NbSi2", "The ideal strength of C40 crystals in shear on (0 0 0 1) along [-1 2 -1 0]"], "definition": "The crystal's (0 0 0 1) planes, whose normal is z, are sheared evenly towards [-1 2 -1 0], which is x, with its atoms and the other five stresses relaxed. The ideal strength is the first peak of the true stress against the engineering strain, along a path that keeps the cell's periodicity and the symmetry that the load leaves. It is an upper bound for a crystal with no defects, and real ones usually fail far below it.", "method": "r²SCAN, PBEsol and RPBE each relaxed the crystal and followed its own path, in VASP 6.6.1 (a patched build), in a cell of 9 atoms with 972 k-points and Methfessel–Paxton smearing of 0.2 eV. All values are from plane waves to 600 eV and the PAW datasets Nb_sv_GW and Si. Stresses were corrected for the basis's Pulay stress. An optimiser of ours relaxed whatever the load's symmetry leaves free, until what was left should change the stress by about 1% or 0.02 GPa, though a point, even the peak, can be some 6% high where the crystal is about to give way. The highest point was then nudged, within that symmetry, and relaxed again more tightly. A fall of under 2% or 0.12 GPa isn't counted as a peak. The peak is the highest calculated point, so its strain can be off by half a step, and its stress can be about 2% low. The runs had no spin, and at the highest stress a start from parallel moments found no lower state. r²SCAN's path was tested near its highest stress, and further back if it was unstable there. The test took the phonons by finite displacements (Phonopy), at Γ alone, and long waves in every direction from the elastic constants under that stress. It misses instabilities at other wavevectors, and any that has healed by that strain. Wavevectors are in the conventional cell's reciprocal vectors. There is no spin–orbit coupling, zero-point motion or temperature.", "known_errors": "On the cases calculated so far, the main method missed its check against published measurements, most of them taken from abstracts or at second hand: a crystal's lowest limit in shear differed from the stress at an indenter's first pop-in by 38% (1.9 GPa) at the median of 22 crystals, and was the higher in 12, and the order was right in 83% of the pairs whose measurements differ by over 30%. In a sample of cases, a finer k-mesh with less smearing moved most peaks by under 1%, but several metals' by up to 7%. Where a curve pauses, the mesh can also decide whether that pause counts as the first peak, and so change the value severalfold. Single points in a second code, our DFT code, on the same structures gave most peak stresses within 2%, and all over 1 GPa within 6%. A metal's first slope is less certain than its peak. ", "peak_stress_GPa": {"r2SCAN": 23.2, "PBEsol": 22.0, "RPBE": 20.6}, "agreement": "The methods span 2.6 GPa, or 12% of their mean size.", "strain_at_the_peak_percent": {"r2SCAN": 21.0, "PBEsol": 21.0, "RPBE": 21.0}, "how_the_path_ends": {"r2SCAN, PBEsol and RPBE": "The stress passes through a smooth peak."}, "earlier_instability": "In r²SCAN no tested phonon or long wave is clearly unstable at a strain of 21.0%, where the stress is 100% of its highest.", "peak_stress_over_modulus_under_this_load_r2SCAN": 0.159, "unstrained_crystal": {"space_group": "P6_222 (180)", "conventional_cell_to_which_the_indices_refer": {"r2SCAN": {"a_ang": 4.795, "c_ang": 6.58, "gamma": 120.0}, "PBEsol": {"a_ang": 4.77, "c_ang": 6.575, "gamma": 120.0}, "RPBE": {"a_ang": 4.832, "c_ang": 6.639, "gamma": 120.0}}, "modulus_under_this_load_from_the_elastic_constants_r2SCAN_GPa": 146, "the_same_from_a_parabola_through_the_path's_first_three_points_r2SCAN_GPa": 146, "structure_r2SCAN": {"cell_ang": [[-2.398, -4.153, 0.0], [4.795, 0.0, 0.0], [0.0, 0.0, 6.58]], "atoms_ang": ["Nb -1.199 -2.077 3.290", "Nb 2.398 0.000 1.097", "Nb 1.199 -2.077 5.483", "Si 1.139 -0.658 3.290", "Si 2.398 -2.838 1.097", "Si 3.657 -0.658 5.483", "Si 1.259 -3.495 3.290", "Si 0.000 -1.315 1.097", "Si -1.259 -3.495 5.483"]}}, "path_r2SCAN": {"columns": ["strain_percent", "stress_GPa", "energy_meV_per_atom", "volume_change_percent", "strain_along_z_percent", "the_Si–Si_bond_that_stretches_most_ang"], "rows": ["0.0 | 0.0 | 0.0 | 0.0 | 0.0 | 2.557", "1.4 | 2.04 | 1.3 | 0.0 | 0.0 | 2.568", "3.5 | 5.07 | 8.1 | 0.0 | 0.1 | 2.584", "7.0 | 9.98 | 32.1 | 0.1 | 0.2 | 2.616", "10.5 | 14.6 | 71.3 | 0.2 | 0.5 | 2.655", "14.0 | 18.6 | 124.1 | 0.4 | 1.0 | 2.703", "17.5 | 21.5 | 188.2 | 0.7 | 1.6 | 2.761", "21.0 | 23.2 | 259.2 | 1.0 | 2.3 | 2.82", "21.4 | 23.1 | 268.4 | 1.1 | 2.3 | 2.825", "21.9 | 23.0 | 277.4 | 1.1 | 2.4 | 2.83", "22.3 | 22.8 | 286.4 | 1.2 | 2.5 | 2.833", "22.8 | 21.6 | 294.3 | 1.2 | 2.4 | 2.821", "24.5 | 6.65 | 300.0 | 2.1 | 1.6 | 2.637"]}, "tests_of_stability_r2SCAN": {"columns": ["strain_percent", "lowest_phonon", "stiffness_of_the_softest_long_wave_GPa"], "rows": ["21.0 | 2.51 THz at Γ | 8.0"]}, "path_PBEsol_strain_percent_and_stress_GPa": "0.0 0.0; 1.4 1.93; 3.5 4.81; 7.0 9.5; 10.5 13.9; 14.0 17.7; 17.5 20.6; 21.0 22.0; 21.9 21.8; 22.8 9.72; 24.5 7.33", "path_RPBE_strain_percent_and_stress_GPa": "0.0 0.0; 1.4 1.83; 3.5 4.55; 7.0 8.96; 10.5 13.1; 14.0 16.6; 17.5 19.2; 20.3 20.6; 21.0 20.6; 21.9 20.3; 22.8 7.54; 24.5 6.18", "at_the_highest_stress_r2SCAN": {"space_group": "C2 (5)", "stresses_xx_yy_zz_yz_xz_xy_GPa_tension_positive": [-0.01, -0.01, 0.01, 0.0, 23.2, 0.0], "bonds_in_the_cell_with_their_lengths_unstrained_and_here_ang": ["2 Si–Si: 2.56 to 2.82", "2 Nb–Si: 2.61 to 2.81", "2 Nb–Si: 2.61 to 2.77", "2 Nb–Si: 2.61 to 2.73", "2 Si–Si: 2.56 to 2.65", "2 Nb–Si: 2.61 to 2.70", "2 Si–Si: 2.63 to 2.71", "12 more sets", "2 Nb–Si: 2.84 to 2.77", "2 Si–Si: 2.84 to 2.77", "2 Nb–Si: 2.61 to 2.52"], "new_neighbours_ang": ["1 Si–Si: 2.76", "1 Si–Si: 2.89", "1 Nb–Nb: 2.91"], "structure": {"cell_ang": [[-2.386, -4.123, 0.0], [4.772, 0.0, 0.0], [1.382, 0.0, 6.729]], "atoms_ang": ["Nb -0.583 -2.117 3.327", "Nb 2.616 0.084 1.121", "Nb 2.425 -2.117 5.645", "Si 1.795 -0.726 3.418", "Si 2.616 -2.700 1.121", "Si 4.819 -0.726 5.554", "Si 1.832 -3.492 3.363", "Si 0.230 -1.207 1.121", "Si 0.010 -3.492 5.609"]}}, "run_times": ["r²SCAN relaxation of the crystal, in VASP (9 atoms): 661 s on 32 vCPUs (AMD EPYC).", "r²SCAN relaxations along the path, in VASP, 4 runs (9 atoms): 1,198 to 2,326 s each on 32 vCPUs (AMD EPYC, Intel Xeon).", "r²SCAN single point at the peak, and a trial of moments, in VASP (9 atoms): 855 s on 32 vCPUs (AMD EPYC).", "r²SCAN phonons and stiffness of the unstrained crystal, in VASP (36 atoms): 7,608 s on 32 vCPUs (AMD EPYC).", "r²SCAN phonons and stiffness of the strained crystal, in VASP (9 atoms): 5,489 s on 32 vCPUs (AMD EPYC).", "PBEsol relaxation of the crystal, in VASP (9 atoms): 106 s on 32 vCPUs (Intel Xeon).", "PBEsol relaxations along the path, in VASP, 2 runs (9 atoms): 317 to 1,610 s each on 32 vCPUs (Intel Xeon).", "RPBE relaxation of the crystal, in VASP (9 atoms): 180 s on 32 vCPUs (AMD EPYC).", "RPBE relaxations along the path, in VASP, 3 runs (9 atoms): 454 to 1,860 s each on 32 vCPUs (AMD EPYC)."]}